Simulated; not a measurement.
{"property": "segregation of a dopant, solute or vacancy to a planar fault", "host": "GaAs", "host_structure": "zinc-blende", "fault": "intrinsic stacking fault on (1 1 1)", "guest": "interstitial Li, at a charge of +1", "series": ["Interstitials at the intrinsic stacking fault on (1 1 1) in zinc-blende GaAs"], "definition": "A segregation energy is that of the cell with the guest at a site, less that with it at the reference, 11.1 Å from the fault's middle. A negative one means that the fault binds the guest. The cell has a uniform background of opposite charge, and no free carriers. The record is for this charge alone, which needn't be the stable one. The fault is polar: in r²SCAN an electron's potential energy steps by +0.002 eV across it, as the height rises towards the cation face. So a positive guest lies 0.002 eV higher anywhere below the fault, until free carriers screen the step. Its energies are shifted to count from the crystal on the other side, with the repeated cell's own field taken out. Every method takes r²SCAN's step, so they agree more than they otherwise would. ", "method": "r²SCAN in VASP 6.6.1, with plane waves and PAW, in a fixed periodic cell of 192 sites, in which the faults lie 26 Å apart and the guest 13.9 Å from its images. The learned potential PET-MAD, which knows no charge, relaxed 28 starts, in the empty spheres and bonds near the fault and far from it. r²SCAN relaxed every atom from 19 starts, among them the potential's lowest forms, shaken and without symmetry. It took the PAW files As, Ga and Li_sv, and our own optimiser moved the atoms. Any Bader charges are critic2's, on VASP's grid, and any moments are within the PAW spheres. The plane waves had a cutoff of 520 eV, with Gaussian smearing of 0.01 eV, and energies are taken to zero width. The k-mesh was 2×2×1, shifted off Γ. Each final structure was run with and without spin, unless it had closed shells and a gap of over 0.4 eV, and the lower state kept. HSE06 and PBEsol repeated the main sites as single points on r²SCAN's structures, at 520 and 520 eV. The structures were scaled by 1.002 for PBEsol, which brings the pure host to that functional's own volume. HSE06 began from r²SCAN's spin, at the one k-point (¼, ¼, ¼) and with a coarser grid for the orbitals, and its energies add r²SCAN's change from those to its own mesh and grid. There is no spin–orbit coupling, and no vibration or temperature. Neighbours are listed out to 3.00 Å, or to 1.22 times the nearest one's distance if that is more. The clean fault's and the perfect crystal's values are from smaller cells, with their own meshes and cutoffs. VASP's warning BRMIX is harmless where it comes from starting a charged cell with neutral atoms' densities.", "known_errors": "No segregation energy has been checked against a measurement. Wider or longer cells moved ten guests' energies by 0.003 eV (3%) on average, and at most by 0.019. A search with about three times the starts, and harder shakes, changed one of 32 cases drawn at random by over 0.01 eV: an interstitial H, by 0.08. None of those guests had a lone pair. Any checks and tests that are quoted were made in another program, our DFT code, on like cells. On 33 cases in semiconductors, the two programs' segregation energies differed on average by 0.005 eV (2%) in r²SCAN and 0.004 (2%) in HSE06, and at most by 0.04 of 1.5 eV.", "doubts": ["Some of these results are doubtful; see the notes after them."], "segregation_energy_on_the_lowest_site_found_in_the_fault's_own_layers_eV": {"r2SCAN": -0.026, "HSE06": -0.02, "PBEsol": -0.056}, "agreement": "The methods agree on the sign. They span 0.036, or 106% of their mean size.", "sites": [{"height_ang": 1.61, "segregation_energy_eV": {"r2SCAN": -0.026, "HSE06": -0.02, "PBEsol": -0.056}, "r2SCAN": {"neighbours_ang": "3 As at 2.660, 3 Ga at 2.713, 3 As at 3.065, 3 Ga at 3.156", "bader_charge_e": 0.9, "gap_on_a_mesh_that_misses_the_band_edges_eV": 1.71}}, {"height_ang": 1.74, "segregation_energy_eV": {"r2SCAN": 0.489}, "r2SCAN": {"neighbours_ang": "1 Ga at 2.303, 1 As at 2.313, 1 As at 2.543, 1 As at 2.569, 1 As at 2.607, 1 Ga at 2.697, 1 Ga at 2.722, 1 Ga at 2.756", "bader_charge_e": 0.8, "gap_on_a_mesh_that_misses_the_band_edges_eV": 1.7}}, {"height_ang": -3.29, "segregation_energy_eV": {"r2SCAN": 0.519}, "r2SCAN": {"neighbours_ang": "3 As at 2.411, 3 Ga at 2.509", "bader_charge_e": 0.9, "gap_on_a_mesh_that_misses_the_band_edges_eV": 1.68}}, {"height_ang": -4.52, "segregation_energy_eV": {"r2SCAN": -0.01}, "r2SCAN": {"neighbours_ang": "4 As at 2.500, 3 Ga at 2.892, 3 Ga at 2.898", "bader_charge_e": 0.9, "gap_on_a_mesh_that_misses_the_band_edges_eV": 1.69}}, {"height_ang": 4.53, "segregation_energy_eV": {"r2SCAN": 0.124}, "r2SCAN": {"neighbours_ang": "2 Ga at 2.583, 2 Ga at 2.594, 1 As at 2.817, 3 As at 2.831, 1 As at 2.834, 1 As at 2.846", "bader_charge_e": 0.9, "gap_on_a_mesh_that_misses_the_band_edges_eV": 1.68}}, {"height_ang": 5.35, "segregation_energy_eV": {"r2SCAN": -0.008}, "r2SCAN": {"neighbours_ang": "3 As at 2.498, 1 As at 2.512, 3 Ga at 2.887, 1 Ga at 2.896, 2 Ga at 2.901", "bader_charge_e": 0.9, "gap_on_a_mesh_that_misses_the_band_edges_eV": 1.69}}, {"height_ang": -11.07, "role": "the reference", "stands_at_eV": 0.002, "r2SCAN": {"neighbours_ang": "4 As at 2.501, 3 Ga at 2.891, 3 Ga at 2.897", "bader_charge_e": 0.9, "gap_on_a_mesh_that_misses_the_band_edges_eV": 1.65}}, {"height_ang": 11.07, "segregation_energy_eV": {"r2SCAN": 0.139}, "r2SCAN": {"neighbours_ang": "1 Ga at 2.579, 3 Ga at 2.592, 1 As at 2.819, 2 As at 2.827, 2 As at 2.835, 1 As at 2.845", "bader_charge_e": 0.9, "gap_on_a_mesh_that_misses_the_band_edges_eV": 1.64}}, {"height_ang": -11.88, "segregation_energy_eV": {"r2SCAN": 0.14}, "r2SCAN": {"neighbours_ang": "1 Ga at 2.582, 1 Ga at 2.588, 2 Ga at 2.593, 1 As at 2.816, 4 As at 2.832, 1 As at 2.844", "bader_charge_e": 0.9, "gap_on_a_mesh_that_misses_the_band_edges_eV": 1.64}}], "clean_fault_r2SCAN": {"energy_mJ_per_m2": 51.6, "expansion_along_the_normal_ang": 0.034, "volume_for_each_site_ang3": 22.84}, "perfect_crystal_r2SCAN": {"space_group": "F-43m (216)", "unstrained_cell_to_which_the_indices_refer": {"a_ang": 5.672, "b_ang": 5.672, "c_ang": 5.672, "alpha": 90.0, "beta": 90.0, "gamma": 90.0}, "bulk_modulus_at_fixed_shape_and_sites_GPa": 74, "unstrained_gap_on_its_own_denser_mesh_eV": 0.98}, "structures_r2SCAN": {"about": "The atoms are those nearest the guest, in Å from it, with z along the fault's normal.", "cell_ang": [[12.032, -6.947, 0.0], [0.0, 13.893, 0.0], [0.0, 0.0, 26.231]], "at_a_height_of_1.61_ang": ["Li 0.000 0.000 0.000", "As -0.001 2.335 1.272", "As 2.021 -1.169 1.272", "As -2.024 -1.168 1.273", "Ga -0.002 2.413 -1.239", "Ga 2.089 -1.209 -1.239", "Ga -2.091 -1.208 -1.238", "As 1.997 1.153 -2.017", "As -2.000 1.154 -2.016", "As -0.001 -2.310 -2.016", "Ga 2.029 1.171 2.114", "Ga -2.031 1.171 2.114", "Ga -0.001 -2.345 2.114"], "at_the_reference": ["Li 0.000 0.000 0.000", "As -0.002 0.000 -2.499", "As -0.001 2.357 0.839", "As 2.040 -1.178 0.839", "As -2.042 -1.178 0.838", "Ga 2.044 -1.182 -1.667", "Ga -0.002 2.362 -1.667", "Ga -2.047 -1.181 -1.667", "Ga 2.043 1.180 1.681", "Ga 0.000 -2.360 1.681", "Ga -2.044 1.181 1.680"]}, "notes_on_the_results": {"doubts": ["A relaxation ended before it had converged."]}, "run_times": ["r²SCAN relaxation of the perfect crystal, in VASP (2 atoms): 119 s on 16 vCPUs (AMD EPYC).", "r²SCAN relaxation of a fault, with single points of it and of the perfect crystal, in VASP, 2 runs (16 to 28 atoms): 490 to 1,175 s each on 32 vCPUs (AMD EPYC).", "a search of a guest's sites and forms on the learned potential PET-MAD (192 atoms): 210 s on 16 vCPUs (AMD EPYC).", "r²SCAN runs of the wide cell without a guest, in VASP, 2 runs (192 atoms): 915 to 1,644 s each on 32 vCPUs (AMD EPYC).", "r²SCAN relaxation and single point of a guest at one site, in VASP, 19 runs (193 atoms): 3,667 to 35,390 s each on 32 vCPUs (AMD EPYC, Intel Xeon).", "HSE06 single points on r²SCAN's structures, in VASP, 2 runs (193 atoms): 3,887 to 4,455 s each on 32 vCPUs (AMD EPYC).", "PBEsol search for the perfect crystal's volume, in VASP (2 atoms): 22 s on 16 vCPUs (Intel Xeon).", "PBEsol single points on r²SCAN's structures, in VASP, 2 runs (193 atoms): 420 to 437 s each on 32 vCPUs (AMD EPYC)."]}